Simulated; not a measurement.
{"material": "R-3m Ba₂NF(10-14) on Pa-3 PtP₂(100)", "family": "junctions of semiconductors and insulators", "design": {"substrate": "PtP2", "film": "Ba2NF", "fit": 1}, "method": "One abrupt interface between two stoichiometric slabs in vacuum, at 0 K, with the film strained to the substrate. Indices are on the axes of each space group's standard setting. Each crystal was relaxed beforehand in r²SCAN+rVV10 in VASP. The learned potential PET-MAD ranked its faces and endings, and with D3 chose the arrangement, and but for magnetic metals and some other magnets set the film's thinning and inner displacements and each slab's far face, which DFT holds as they are. r²SCAN+rVV10 in our DFT code (PAW, 480 eV, dipole correction) relaxed up to 6 Å on each side of the interface, and the same atoms of each slab alone, for up to three pairs of endings. The values are those of the pair with the highest work of separation less the cost of its two cuts, which is the potential's less what the bare slabs gain in DFT. Band edges are those of the unstrained bulk crystals in HSE06, plus any spin–orbit shift from r²SCAN in VASP, lined up by the atoms' potentials in each slab's middle, and followed to the interface along any field there.", "check_against_measurements": {"summary": "The valence offsets were compared with published measurements on 103 pairs, whatever face was measured, and the conduction offsets on 40, many of them derived from measured gaps. They were 0.91 and 0.93 eV off (root mean square). Half of the valence offsets were within 0.38 eV, but 19 missed by over 1 eV, and the worst by 3.9 eV. Sorted afterwards, those with a face that is said to be made neutral by a partly filled plane, or with a warning of a field, did no better than predicting no change, and those with a gap of over 6 eV were about 1.2 eV off. The work and the dipole are unchecked. About a fifth of the library was added after this comparison: most of its magnets, ordered alloys and semimetals, every crystal of over 24 atoms, and those with Pr, Nd or a noble gas.", "properties": {"valence offset": {"bar": "missed, with a mean error in a change of 0.92 eV, against a bar of 0.35 and 1.76 for predicting no change", "least_change_taken_as_resolved": "0.95 eV"}, "conduction offset": {"bar": "missed, with a mean error in a change of 0.70 eV, against a bar of 0.35 and 1.42 for predicting no change", "least_change_taken_as_resolved": "0.95 eV"}}}, "known_limit": "Our DFT code often warns that a k-mesh, which is shifted off Γ, lacks the crystal's symmetry. For 107 bulk crystals with that warning, the HSE06 gaps were within 0.1 eV of VASP's. Its effect on the slabs is untested.", "warnings": ["Nothing tests how far the two crystals would react in time, or whether this interface could be grown. Other faces, endings or oxygen contents can give very different values."], "caution": "Some of these results are doubtful; see the notes after them.", "substrate": {"formula": "PtP2", "space_group": "Pa-3", "lattice_lengths_A": [5.713, 5.713, 5.713], "face": "(100)", "cells_in_the_ending": 1, "outer_planes_before_relaxing": "P₂, Pt₂ at 0.6 Å, P₂ at 1.3 Å, P₂ at 2.9 Å", "on_the_relaxed_bare_face": "each element's outermost atom lies at a depth of 0.0 Å for P and 0.7 Å for Pt", "hse06_gap_eV": 1.76, "r2scan_rvv10_gap_without_spin_orbit_coupling_eV": 1.41, "spin_orbit_coupling_included": true, "bare_ionisation_energy_eV": 6.12, "bare_electron_affinity_eV": 4.36}, "film": {"formula": "Ba2NF", "space_group": "R-3m", "lattice_lengths_A": [3.977, 3.977, 19.709], "face": "(10-14)", "cells_in_the_ending": 1, "outer_planes_before_relaxing": "Ba₂NF, Ba₂NF at 2.9 Å", "on_the_relaxed_bare_face": "each element's outermost atom lies at a depth of 0.0 Å for Ba, 0.2 Å for F and 0.3 Å for N", "note": "The lattice lengths are the unstrained crystal's, and the bare levels the strained film's.", "hse06_gap_eV": 1.84, "r2scan_rvv10_gap_without_spin_orbit_coupling_eV": 1.1, "spin_orbit_coupling_included": true, "bare_ionisation_energy_eV": 2.97, "bare_electron_affinity_eV": 1.13}, "fit": "2 cells of Ba₂NF(10-14) on 2 of PtP₂(100), with [20-2-1] along [011], in 65.3 Å² and 160 atoms; the film is strained by +1.6% and +0.8% in the plane and −0.4% along its normal", "values": {"valence_offset_eV": -1.07, "conduction_offset_eV": -0.98, "work_of_separation_J_per_m2": 1.81, "shortest_distance_across_A": 1.67, "interface_dipole_eV": -4.22, "alignment": "staggered (type II), with the lower conduction edge in Ba₂NF and the higher valence edge in PtP₂"}, "standard_errors": {}, "definitions": {"valence_offset_eV": "The film's valence edge less the substrate's.", "conduction_offset_eV": "The film's conduction edge less the substrate's.", "work_of_separation_J_per_m2": "The energy to part the interface into two relaxed slabs, with the film still strained.", "shortest_distance_across_A": "The shortest distance between an atom of the substrate and one of the film.", "interface_dipole_eV": "How far joining raises the film's levels against the substrate's, from where a common vacuum level puts them."}, "search": ["the learned potential PET-MAD, with D3's dispersion, relaxed 32 placings, and has a work of separation of 2.22 J/m² for this one", "PtP₂ ends, before relaxing and in one cell of its face, in P₂, Pt₂ at 0.6 Å, P₂ at 1.3 Å, P₂ at 2.9 Å", "Ba₂NF ends, before relaxing and in one cell of its face, in Ba₂NF, Ba₂NF at 2.9 Å"], "other_endings": [], "bonding": "shortest distance across 1.67 Å (N–P, the film's atom first); contacts within 1.17 times their covalent radii and 0.7 Å of both atoms' shortest: N–P 3.1 per nm² at 1.67–1.68 Å, Ba–Pt 6.1 per nm² at 3.03–3.20 Å, Ba–P 10.7 per nm² at 3.26–3.73 Å", "structure": {"cell_A": [[5.713, 5.713, 0.0], [-5.713, 5.713, 0.0], [0.0, 0.0, 57.6]], "symbols": "P P Pt Pt P P P P Pt Pt P P P P Pt Pt P P P P Pt Pt P P P P Pt Pt P P P P Pt Pt P P P P Pt Pt P P P P Pt Pt P P P P Pt Pt P P P P Pt Pt P P P P Pt Pt P P P P Pt Pt P P P P Pt Pt P P P P Pt Pt P P P P Pt Pt P P P P Pt Pt P P Ba N F Ba Ba N F Ba Ba N F Ba Ba N F Ba Ba N F Ba Ba N F Ba Ba N F Ba Ba N F Ba Ba N F Ba Ba N F Ba Ba N F Ba Ba N F Ba Ba N F Ba Ba N F Ba Ba N F Ba Ba N F Ba", "substrate_atoms": 96, "positions_from_the_learned_potential_A": [[3.55, 3.59, 7.12], [-0.69, 6.44, 7.12], [-0.04, 2.86, 7.8], [-2.81, 5.72, 7.8], [2.22, 2.24, 8.22], [0.63, 5.1, 8.22], [3.49, 5.07, 9.95], [-0.63, 7.93, 9.95], [-5.71, 5.71, 10.56], [-2.86, 8.56, 10.56], [-3.49, 6.35, 11.17], [0.64, 3.49, 11.16], [3.48, 3.48, 12.77], [-0.63, 6.34, 12.77], [0.0, 2.86, 13.4], [-2.86, 5.71, 13.4], [2.23, 2.23, 14.03], [0.63, 5.08, 14.03], [3.48, 5.08, 15.63], [-0.63, 7.94, 15.63], [0.0, 0.0, 16.25], [-2.86, 8.57, 16.25], [-3.48, 6.34, 16.88], [0.63, 3.48, 16.88], [3.48, 3.48, 18.48], [-0.63, 6.34, 18.48], [0.0, 2.86, 19.11], [-2.86, 5.71, 19.11], [2.23, 2.23, 19.74], [0.63, 5.08, 19.74], [3.48, 5.08, 21.34], [-0.63, 7.94, 21.34], [0.0, 0.0, 21.97], [-2.86, 8.57, 21.97], [-3.48, 6.34, 22.6], [0.63, 3.48, 22.6], [3.49, 3.5, 24.19], [-0.62, 6.35, 24.21], [-0.0, 2.87, 24.82], [-2.84, 5.71, 24.79], [2.22, 2.22, 25.38], [0.64, 5.09, 25.46], [3.5, 5.11, 27.11], [-0.65, 7.97, 27.2], [0.02, 0.03, 27.48], [2.8, 2.89, 27.55], [-3.56, 6.46, 28.18], [0.64, 3.59, 28.36], [-2.16, 3.59, 7.12], [-0.69, 0.73, 7.12], [-0.04, 8.57, 7.8], [2.9, 5.72, 7.8], [2.22, 7.95, 8.22], [-5.08, 5.1, 8.22], [-2.22, 5.07, 9.95], [-0.63, 2.22, 9.95], [0.0, 5.71, 10.56], [2.85, 8.56, 10.56], [2.22, 6.35, 11.17], [0.64, 9.2, 11.16], [-2.23, 3.48, 12.77], [-0.63, 0.63, 12.77], [0.0, 8.57, 13.4], [2.86, 5.71, 13.4], [2.23, 7.94, 14.03], [0.63, 10.8, 14.03], [-2.23, 5.08, 15.63], [-0.63, 2.23, 15.63], [0.0, 5.71, 16.25], [2.86, 8.57, 16.25], [2.23, 6.34, 16.88], [0.63, 9.2, 16.88], [-2.23, 3.48, 18.48], [-0.63, 0.63, 18.48], [0.0, 8.57, 19.11], [2.86, 5.71, 19.11], [2.23, 7.94, 19.74], [0.63, 10.8, 19.74], [-2.23, 5.08, 21.34], [-0.63, 2.23, 21.34], [0.0, 5.71, 21.97], [2.86, 8.57, 21.97], [2.23, 6.34, 22.6], [0.63, 9.2, 22.6], [-2.23, 3.48, 24.2], [-0.63, 0.64, 24.19], [0.0, 8.57, 24.83], [2.85, 5.72, 24.83], [2.21, 7.93, 25.43], [-5.05, 5.06, 25.36], [-2.2, 5.14, 27.11], [-0.66, 2.29, 27.13], [0.03, 5.75, 27.66], [-2.9, 2.9, 27.61], [2.3, 6.47, 28.42], [0.6, 9.39, 28.42], [0.55, 10.16, 50.48], [0.31, 1.34, 50.16], [3.27, 4.26, 50.33], [0.34, 4.12, 50.29], [0.5, 1.46, 47.63], [0.42, 4.24, 47.64], [3.23, 7.07, 47.7], [3.15, 4.12, 47.52], [-2.46, 7.14, 44.82], [3.2, 4.14, 44.76], [0.34, 1.28, 44.75], [3.15, 6.86, 44.68], [3.23, 4.27, 42.0], [3.18, 6.97, 41.95], [0.32, 4.11, 41.94], [0.28, 1.13, 41.87], [0.36, 9.96, 39.19], [0.3, 1.24, 39.13], [3.15, 4.09, 39.13], [0.25, 3.96, 39.06], [0.33, 1.36, 36.38], [0.28, 4.07, 36.32], [3.13, 6.93, 36.32], [3.09, 3.94, 36.25], [-2.6, 6.98, 33.68], [3.17, 4.12, 33.34], [0.36, 0.89, 33.37], [3.03, 6.79, 33.37], [3.19, 3.72, 30.55], [0.33, 9.42, 30.06], [-2.44, 6.7, 31.13], [-0.25, 1.0, 30.36], [3.41, 7.31, 50.48], [-2.55, 4.2, 50.16], [0.42, 7.11, 50.33], [-2.52, 6.98, 50.29], [-2.36, 4.32, 47.63], [-2.44, 7.09, 47.64], [0.38, 9.93, 47.7], [0.3, 6.98, 47.52], [0.4, 4.29, 44.82], [0.34, 6.99, 44.76], [-2.52, 4.14, 44.75], [0.3, 9.72, 44.68], [0.38, 7.12, 42.0], [0.32, 9.83, 41.95], [-2.54, 6.97, 41.94], [-2.58, 3.99, 41.87], [3.21, 7.1, 39.19], [-2.56, 4.09, 39.13], [0.3, 6.95, 39.13], [-2.6, 6.82, 39.06], [-2.52, 4.22, 36.38], [-2.58, 6.93, 36.32], [0.28, 9.78, 36.32], [0.23, 6.8, 36.25], [0.37, 4.16, 33.62], [0.41, 6.88, 33.46], [-2.88, 4.22, 33.51], [0.14, 9.57, 33.43], [0.19, 6.81, 30.7], [2.73, 6.3, 30.0], [-1.1, 2.85, 31.85], [-2.67, 4.23, 30.41]], "relaxed_positions_A": [[3.55, 3.59, 7.12], [-0.69, 6.44, 7.12], [-0.04, 2.86, 7.8], [-2.81, 5.72, 7.8], [2.22, 2.24, 8.22], [0.63, 5.1, 8.22], [3.49, 5.07, 9.95], [-0.63, 7.93, 9.95], [-5.71, 5.71, 10.56], [-2.86, 8.56, 10.56], [-3.49, 6.35, 11.17], [0.64, 3.49, 11.16], [3.48, 3.48, 12.77], [-0.63, 6.34, 12.77], [0.0, 2.86, 13.4], [-2.86, 5.71, 13.4], [2.23, 2.23, 14.03], [0.63, 5.08, 14.03], [3.48, 5.08, 15.63], [-0.63, 7.94, 15.63], [0.0, 0.0, 16.25], [-2.86, 8.57, 16.25], [-3.48, 6.34, 16.88], [0.63, 3.48, 16.88], [3.48, 3.48, 18.48], [-0.63, 6.34, 18.48], [0.0, 2.86, 19.11], [-2.86, 5.71, 19.11], [2.23, 2.23, 19.74], [0.63, 5.08, 19.74], [3.48, 5.08, 21.34], [-0.63, 7.94, 21.34], [0.0, 0.0, 21.97], [-2.86, 8.57, 21.97], [-3.48, 6.34, 22.6], [0.63, 3.48, 22.6], [3.49, 3.51, 24.2], [-0.61, 6.35, 24.21], [-0.0, 2.87, 24.82], [-2.84, 5.71, 24.8], [2.22, 2.22, 25.4], [0.64, 5.09, 25.46], [3.48, 5.14, 27.13], [-0.65, 7.99, 27.19], [0.0, 0.07, 27.5], [2.81, 2.93, 27.57], [-3.57, 6.5, 28.19], [0.6, 3.63, 28.4], [-2.16, 3.59, 7.12], [-0.69, 0.73, 7.12], [-0.04, 8.57, 7.8], [2.9, 5.72, 7.8], [2.22, 7.95, 8.22], [-5.08, 5.1, 8.22], [-2.22, 5.07, 9.95], [-0.63, 2.22, 9.95], [0.0, 5.71, 10.56], [2.85, 8.56, 10.56], [2.22, 6.35, 11.17], [0.64, 9.2, 11.16], [-2.23, 3.48, 12.77], [-0.63, 0.63, 12.77], [0.0, 8.57, 13.4], [2.86, 5.71, 13.4], [2.23, 7.94, 14.03], [0.63, 10.8, 14.03], [-2.23, 5.08, 15.63], [-0.63, 2.23, 15.63], [0.0, 5.71, 16.25], [2.86, 8.57, 16.25], [2.23, 6.34, 16.88], [0.63, 9.2, 16.88], [-2.23, 3.48, 18.48], [-0.63, 0.63, 18.48], [0.0, 8.57, 19.11], [2.86, 5.71, 19.11], [2.23, 7.94, 19.74], [0.63, 10.8, 19.74], [-2.23, 5.08, 21.34], [-0.63, 2.23, 21.34], [0.0, 5.71, 21.97], [2.86, 8.57, 21.97], [2.23, 6.34, 22.6], [0.63, 9.2, 22.6], [-2.23, 3.48, 24.2], [-0.63, 0.64, 24.2], [-0.0, 8.57, 24.83], [2.84, 5.73, 24.83], [2.2, 7.93, 25.44], [-5.05, 5.06, 25.37], [-2.22, 5.16, 27.12], [-0.66, 2.33, 27.15], [-0.0, 5.79, 27.7], [-2.89, 2.93, 27.65], [2.28, 6.49, 28.43], [0.61, 9.41, 28.41], [0.55, 10.17, 50.49], [0.3, 1.35, 50.16], [3.27, 4.26, 50.34], [0.34, 4.13, 50.29], [0.49, 1.47, 47.63], [0.41, 4.24, 47.64], [3.23, 7.08, 47.71], [3.15, 4.13, 47.53], [-2.46, 7.15, 44.82], [3.2, 4.14, 44.76], [0.34, 1.29, 44.76], [3.15, 6.87, 44.69], [3.23, 4.27, 42.01], [3.18, 6.98, 41.95], [0.32, 4.12, 41.95], [0.27, 1.14, 41.88], [0.35, 9.96, 39.2], [0.3, 1.24, 39.14], [3.15, 4.1, 39.14], [0.25, 3.97, 39.07], [0.33, 1.37, 36.39], [0.28, 4.08, 36.33], [3.13, 6.93, 36.33], [3.08, 3.95, 36.26], [-2.61, 6.97, 33.7], [3.19, 4.1, 33.45], [0.34, 0.91, 33.56], [3.04, 6.81, 33.38], [3.17, 3.72, 30.57], [0.33, 9.46, 30.07], [-2.44, 6.75, 31.18], [-0.27, 1.02, 30.37], [3.41, 7.31, 50.49], [-2.55, 4.2, 50.16], [0.41, 7.12, 50.34], [-2.52, 6.99, 50.29], [-2.36, 4.32, 47.63], [-2.44, 7.1, 47.64], [0.37, 9.94, 47.71], [0.29, 6.98, 47.53], [0.4, 4.29, 44.82], [0.34, 7.0, 44.76], [-2.52, 4.14, 44.76], [0.29, 9.73, 44.69], [0.37, 7.13, 42.01], [0.32, 9.84, 41.95], [-2.54, 6.98, 41.95], [-2.58, 3.99, 41.88], [3.21, 7.11, 39.2], [-2.56, 4.1, 39.14], [0.29, 6.95, 39.14], [-2.61, 6.83, 39.07], [-2.53, 4.23, 36.39], [-2.58, 6.94, 36.33], [0.27, 9.79, 36.33], [0.23, 6.81, 36.26], [0.37, 4.17, 33.62], [0.39, 6.9, 33.56], [-2.89, 4.2, 33.65], [0.15, 9.59, 33.38], [0.19, 6.84, 30.72], [2.7, 6.31, 30.04], [-1.14, 2.84, 31.92], [-2.65, 4.26, 30.4]], "largest_force_eV_per_A": 0.077}, "notes_on_the_results": {"warnings": ["Alone, the slab of PtP₂ has states deep in its gap, as a face that isn't fully reconstructed does. Its bare levels, the dipole and the work may therefore be far from a real surface's, and so may the line-up where the crystals hardly bond.", "The slab of Ba₂NF carries a field, by which its levels are put 0.16 eV lower at the interface than in its middle. The values are less sure for that.", "The joined cell has next to no gap in r²SCAN, so the offsets depend on how the states there are filled.", "The joined cell has rearranged, moving an atom of F in Ba₂NF by 2.2 Å, and another search could end elsewhere."]}, "run_times": ["structure search with the learned potential PET-MAD and D3 (160 atoms): 434 s on 16 vCPUs (AMD EPYC).", "r²SCAN+rVV10 potentials and edges of a bulk crystal in our DFT code, 2 runs (4 to 12 atoms): 4 to 5 s each on 16 vCPUs (AMD EPYC).", "HSE06 band edges of a bulk crystal in our DFT code, 2 runs (4 to 12 atoms): 5 to 7 s each on 16 vCPUs (AMD EPYC).", "r²SCAN+rVV10 relaxation of a slab in our DFT code, 3 runs (64 to 160 atoms): 141 to 900 s each on 16 vCPUs (Intel Xeon).", "r²SCAN+rVV10 single point of a slab in our DFT code, 3 runs (64 to 160 atoms): 88 to 1,076 s each on 16 vCPUs (Intel Xeon)."]}